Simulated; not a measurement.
{"material": "amorphous Ge₁₉Te₈₁", "family": "chalcogenide glasses", "design": {"Ge": 19, "As": 0, "Sb": 0, "Si": 0, "Ga": 0, "chalcogens": {"Te": 100}}, "nominal_atomic_percent": {"Ge": 19, "Te": 81.0}, "method": "One small cell of this glass, which a learned potential quenched from the melt. r²SCAN-D3 in the DFT code relaxed the atoms without spin, in a cell whose volume the potential had set, and HSE06 was run on the result. A gap lies between a cell's highest filled and lowest empty levels at Γ. The gap without tail states leaves about four orbitals per hundred atoms out of each band. The formation energy is from the elements' crystals, with no correction. The quench is many orders of magnitude faster than any real melt's, and the glass has no hydrogen or pores, so a deposited film may be denser or lighter. This composition may crystallise or unmix when it is really melted. In tests r²SCAN-D3 lowered the potential's resting cells by 20 to 75 meV/atom, so the potential's structures are approximate.", "check_against_measurements": "None of these values has been checked against measurements.", "atoms_in_the_cell": {"Ge": 15, "Te": 64}, "shows_crystalline_order": false, "formation_energy_ev_per_atom": 0.074, "r2scan_gap_ev": 0.296, "r2scan_gap_without_tail_states_ev": 0.973, "hse06_gap_ev": 0.455, "hse06_gap_without_tail_states_ev": 1.298, "relaxation": {"converged": true, "steps": 24, "energy_change_ev": -2.671, "largest_force_left_ev_per_angstrom": 0.048}, "structure_from_the_learned_potential": {"cubic_cell_side_angstrom": 14.163, "positions_angstrom": {"Ge": [[1.248, 0.369, 2.356], [9.471, 0.141, 7.682], [0.17, 0.3, 12.602], [11.265, 13.4, 10.933], [7.478, 9.049, 0.882], [6.05, 1.919, 5.835], [5.467, 9.565, 12.347], [12.351, 0.848, 14.021], [5.869, 1.198, 0.965], [2.959, 4.126, 6.127], [5.992, 12.497, 7.545], [13.369, 1.66, 8.973], [6.363, 1.474, 9.422], [7.161, 0.293, 4.337], [2.469, 2.495, 3.081]], "Te": [[4.907, 3.807, 4.344], [13.689, 12.382, 11.198], [2.502, 10.705, 2.749], [6.387, 6.528, 6.21], [11.786, 3.386, 13.833], [0.054, 8.878, 10.94], [0.405, 9.867, 6.499], [13.84, 8.039, 3.047], [4.549, 3.165, 10.443], [0.907, 2.147, 10.913], [2.681, 10.555, 9.44], [1.568, 12.789, 4.286], [10.111, 5.702, 6.249], [9.271, 1.159, 3.118], [8.091, 9.658, 12.564], [7.773, 2.891, 7.527], [7.727, 1.987, 11.793], [11.526, 0.247, 5.915], [2.284, 13.838, 14.154], [1.076, 10.919, 0.36], [8.543, 10.786, 2.495], [7.703, 2.917, 1.66], [6.912, 8.509, 8.11], [4.251, 11.753, 11.349], [5.843, 10.273, 4.397], [11.129, 4.578, 3.944], [12.533, 10.489, 3.562], [0.851, 4.542, 2.516], [8.04, 12.486, 5.861], [13.56, 13.601, 7.567], [10.325, 13.498, 13.355], [0.37, 3.805, 14.006], [3.761, 2.573, 0.208], [11.019, 10.492, 1.257], [13.545, 3.798, 7.497], [11.287, 6.681, 12.875], [0.096, 8.231, 0.325], [11.466, 9.179, 11.642], [9.252, 7.399, 9.188], [4.34, 10.547, 6.957], [10.949, 1.701, 9.998], [5.233, 13.649, 2.801], [4.805, 7.43, 10.973], [5.242, 5.011, 0.288], [7.953, 6.679, 2.013], [6.518, 13.985, 13.036], [9.948, 11.864, 9.18], [1.971, 7.713, 7.499], [3.694, 4.94, 8.514], [0.451, 6.124, 10.879], [10.614, 8.382, 5.593], [1.497, 2.017, 5.678], [1.461, 6.09, 5.282], [7.152, 12.201, 9.883], [10.753, 6.752, 2.28], [8.384, 4.978, 10.299], [4.884, 9.305, 0.711], [12.326, 5.422, 9.426], [12.231, 9.082, 7.741], [4.927, 7.677, 4.145], [3.214, 6.187, 12.866], [8.631, 5.803, 12.948], [12.819, 0.501, 2.382], [4.393, 0.425, 7.274]]}}, "structure_relaxed_by_dft": {"cubic_cell_side_angstrom": 14.163, "positions_angstrom": {"Ge": [[1.11, 0.175, 2.383], [9.535, 0.458, 7.789], [0.091, 0.246, 12.588], [11.262, 13.343, 10.771], [7.441, 9.016, 0.881], [6.179, 1.989, 5.877], [5.379, 9.522, 12.247], [12.186, 0.598, 13.968], [5.812, 1.402, 0.889], [3.305, 4.12, 6.075], [6.015, 12.732, 7.749], [13.384, 1.838, 8.984], [6.458, 1.464, 9.67], [7.049, 0.299, 4.34], [2.392, 2.326, 3.112]], "Te": [[5.23, 3.848, 4.32], [13.761, 12.501, 10.83], [2.869, 10.64, 2.248], [6.854, 7.063, 5.973], [11.498, 3.153, 13.931], [14.027, 8.802, 11.118], [0.863, 9.653, 6.684], [13.683, 8.01, 3.233], [4.538, 3.265, 10.343], [0.872, 2.174, 11.011], [2.716, 10.904, 9.316], [1.344, 12.224, 4.002], [10.172, 6.028, 6.629], [9.072, 0.891, 2.849], [7.966, 9.87, 12.572], [7.933, 2.8, 7.672], [7.979, 1.93, 11.907], [11.415, 0.981, 5.918], [2.009, 13.573, 14.137], [1.22, 10.078, 14.151], [8.145, 10.747, 2.69], [7.759, 3.0, 1.67], [6.904, 8.96, 8.096], [4.333, 11.824, 11.354], [5.643, 10.564, 4.11], [10.769, 4.592, 4.235], [12.792, 10.617, 2.8], [0.153, 3.87, 3.026], [8.002, 12.657, 5.965], [13.306, 13.846, 7.441], [10.447, 13.01, 13.203], [14.16, 3.665, 0.27], [3.722, 2.74, 0.053], [10.655, 9.778, 1.178], [13.911, 3.999, 7.577], [11.061, 6.348, 12.771], [0.629, 7.473, 0.721], [11.527, 9.167, 12.453], [9.251, 7.748, 9.261], [4.469, 10.621, 7.069], [10.978, 1.774, 10.07], [5.01, 13.924, 2.774], [4.805, 7.49, 10.686], [4.715, 5.321, 0.483], [7.947, 6.63, 1.911], [6.708, 14.028, 13.191], [10.004, 11.652, 9.217], [2.24, 7.47, 7.71], [4.653, 4.921, 8.216], [0.098, 6.045, 11.169], [10.953, 8.532, 5.586], [1.811, 1.985, 5.865], [1.784, 6.098, 5.29], [7.326, 12.013, 10.075], [10.714, 6.775, 2.534], [8.216, 5.357, 10.082], [4.838, 8.762, 0.543], [12.359, 5.778, 9.0], [12.421, 9.682, 7.589], [4.789, 7.959, 4.362], [3.126, 6.231, 12.483], [8.343, 5.905, 12.856], [12.631, 0.028, 2.289], [4.29, 0.539, 7.054]]}}, "run_times": ["a learned potential's quench at 0.5 K/ps in LAMMPS, 4 melts to a run, 4 runs (400 atoms): 6,352 to 6,615 s each on 4 vCPUs (AMD EPYC).", "a learned potential's quench of 6 small cells in LAMMPS (79 atoms): 162 s on 4 vCPUs (AMD EPYC).", "r²SCAN-D3 relaxation, 6 runs (79 atoms): 413 to 741 s each on 16 vCPUs (Intel Xeon).", "r²SCAN-D3 single point, 6 runs (79 atoms): 15 to 34 s each on 16 vCPUs (Intel Xeon).", "HSE06 single point, 6 runs (79 atoms): 38 to 116 s each on 16 vCPUs (AMD EPYC, Intel Xeon)."]}